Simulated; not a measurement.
{"film": "amorphous In–Ti oxide (In:Ti = 5:1)", "defect": "an oxygen vacancy", "series": "Oxygen vacancies in amorphous In–Ti oxide (In:Ti = 5:1), from site to site", "method": "Plane-wave PAW DFT in our DFT code, at the one k-point (¼, ¼, ¼) and at the film's own fixed lattice. r²SCAN found the structures, with the middle of a smooth cutoff at 330 eV in the searches and then at 540 eV. HSE06, DD-PBE0 and HISS are single points at those structures, at 510 eV. DD-PBE0 has 1/ε∞ = 0.24 of exact exchange, by the film's calculated ε∞, and HISS is a double range-separated hybrid. An even number of electrons was relaxed without spin, and then tested for a lower magnetic state in r²SCAN, but in the hybrids' single points only at saddles with a narrow gap, and where Ti has about a fifth or more of r²SCAN's highest filled level. \"HSE06, relaxed\" is no single point, but has each structure converged again in HSE06. At each charge DFT relaxed starting structures about the site, and for a full shell that stayed there a learned potential proposed more. The lowest form at the site was taken, which needn't be the lowest in the cell. Where hops were searched, it then settled, step by step, into any lower minimum that it reaches with its electrons kept, either over less than 0.2 eV or, if that minimum is no hop away, by a way no higher than its lowest hop. Values are for the settled form unless they say otherwise. No search was made for single electrons on one or two Ti ions, which r²SCAN may not hold. A vacancy lies at that O site of the perfect film which is left over when all O are matched to those by the least movement, so it can move while trapped electrons stay on some of the same metals. An ionised one often settles at another site, and its main level then includes that move. Annealing, which wasn't done, would let an ionised one find lower sites and the glass close up further about it, and so raise its levels. Where no other start held two electrons, some moved metals or an O by 1 to 3 Å to make room for them, and how fast such a form arises is unknown. A hop moves an O or H by over 1.5 Å to another site, or changes what an H is bonded to. It keeps any trapped electrons at every minimum and saddle on its way, and in r²SCAN has a barrier back of at least 0.15 eV. Its barrier is r²SCAN's highest saddle over the start, with no zero-point energy or correction for images. Where it has several, those within 0.1 eV of that one were tested too, and some lower ones, as where its prefactor is large. Its rate adds the waiting time over any of them that lengthens the wait by a quarter or more in some method. An untested one may still be the slowest. A rate is along that one way, and counts no time in any minimum but the start. A hop's end may fall further. A single hop may be undone, so these aren't the activation energies of diffusion. Climbing-image nudged elastic bands (NEBs) ran towards the likeliest neighbouring minima. A saddle was sought at each hump, and any that converged was relaxed down both sides, until saddles, or NEBs with no hump, joined the two ends, or a few rounds had run. The lowest hops found are given, with each sort of end in turn. Rates are from harmonic transition-state theory with quantum modes and no thermal expansion, times Skodje and Truhlar's tunnelling factor for a parabolic barrier. A prefactor is one saddle's rate divided by exp(−barrier/kT), so it includes the zero-point energy, which the barrier leaves out. Every method's rate has r²SCAN's prefactor, in which any other mode within 15 cm⁻¹ of zero counts as 15. The modes are the whole cell's, at the lower cutoff. Structures and charges are r²SCAN's. A metal counts as bonded to O and to H within 2.65 and 2.45 Å for In and 2.55 and 2.3 Å for Ti. A bond to O is broken or made if it passes that by 0.15 Å on both sides. Coordinates are in Å from the O, the vacant site, the H or the middle of two H.", "film's_making": "The film is modelled by 6 cubic and periodic cells of 155 atoms, with no surface and no hydrogen of their own. They're fully oxidised (In at +3, Ti at +4), so no cation dopes them, and they have no carriers. A learned potential cooled each from a melt, at 30 K/ps from 1,900 to 700 K, at no pressure. Its cations began mixed at random, and cells so small can't show whether they would separate. 1 more of this film's cells was dropped for beginning to crystallise. r²SCAN relaxed the cells to zero pressure, though a cube keeps a shear stress, mostly of 1 to 2 GPa, and aged them: it put a vacancy (neutral, and +2) or a proton at each O, or a hydride beside each metal atom, relaxed, undid that and relaxed again, and kept forms that were over 0.04 eV lower with no O–O or metal–metal bond. A wider search can still find lower ones. A sputtered or ALD film isn't made so, and its structure may differ.", "known_errors": "A random sample of defects was repeated, across some tens of amorphous oxides of In or Sn with various other cations. At the same structures, 55 r²SCAN barriers differed in VASP by 0.04 eV (root mean square; 5% of their mean). Against the RPA at the same structures, 227 barriers differed by 14% of their mean in r²SCAN, 8% in HSE06, 7% in DD-PBE0 and 18% in HISS (root mean squares). On average r²SCAN's were 7% lower, and HISS's 7% higher. The following tests are of the same methods in amorphous In–Ga–Zn oxides, and not in this film. At 34 sites r²SCAN's search was repeated with twice the effort and another seed. Of their 50 lowest barriers, 37 stayed within 0.05 eV. The rest moved by a median of 24%, and three several-fold, mostly as the defect began in another form. At the full cutoff and with opposite finite differences, 12 hops' r²SCAN prefactors moved by 0.08 of a decade (root mean square; 20%), but the harmonic approximation itself wasn't tested. Converged again in cells eight times as large, in r²SCAN at the lower cutoff, 61 barriers moved by 0.10 eV (root mean square; 12% of their mean), and most where the defect rearranges the film widely. Nine more had saddles whose filled level lay over r²SCAN's conduction edge or within 0.3 eV of it, and at least four of those ionised. Even with their electrons kept at the defect, the nine fell by 25% on average (17% in HSE06 at those structures), and two by over 75%. ", "lab_check": "Nothing that this method gives for defects in this film has been checked against measurements. Against six measured amorphous oxides with Sn or Mg, HSE06's gaps were on average 31% too narrow, and HISS's and DD-PBE0's 12 and 15% off (root mean squares). What follows is of the same method in oxides of In, Ga and Zn alone. We found no measured barrier or rate that is known to be this defect's, so these values are unchecked. Models of films' anneals and transistors' drift that were built on like calculations have missed their tests against measurements.", "cell": {"atoms": "In50 Ti10 O95", "side_Å": 12.73, "film's_density_g/cm³": 6.37}, "site": "cell 2, site 64 (In3Ti), an O that was chosen at random, apart from its cell's others, but its defect then led to a lower form of the cell, in which it needn't be a typical one", "charges": [{"charge": "+2", "start": {"vacant_O_site_in_the_perfect_film,_which_isn't_the_chosen_one": {"its_metals_(and_how_many_O_each_has)": "Ti at 1.83 Å (6 O), In at 2.19 Å (6 O), In at 2.20 Å (6 O)", "Bader_charge_e": -1.22, "electron's_potential_energy_over_the_mean_at_O_eV": 0.14}}, "search": "19 relaxations at neighbouring places, 32 NEBs and 35 saddles", "hops": [{"hop": "the vacancy moves", "saddles_on_the_way": 2, "film's_change": {"furthest_move": "O by 2.14 Å", "move_over_0.5_Å": "9 O", "bonds_broken": "6 In–O", "bonds_made": "7 In–O and 1 Ti–O"}, "saddle": {"its_unstable_mode_moves_most": "O", "moving_O's_metals": "In at 2.03 Å (5 O), In at 2.07 Å (5 O), In at 2.43 Å (6 O)", "atoms_within_3.5_Å_of_the_moving_O_xyz": "O 0.00 0.00 0.00; In -1.23 -0.37 -1.58; In 0.16 1.99 0.53; In 0.35 -1.23 2.07; O 0.88 0.77 2.28; O 2.33 -1.42 1.09; O -0.82 -2.68 1.14; O -2.37 1.53 -1.17; O -0.71 -2.45 -1.77; In 2.39 -1.84 -0.98; O 2.26 2.24 0.31; O -3.08 -1.11 -0.81; In -2.73 -1.64 1.27; In 3.05 0.59 1.46", "imaginary_wavenumber_cm⁻¹": 47}, "end": {"metals_about_the_emptied_site": "In4"}, "end_over_the_start_eV": {"r²SCAN": -0.24, "HSE06": -0.03, "DD-PBE0": -0.05, "HISS": 0.14, "HSE06, relaxed": -0.04}, "barrier_eV": {"r²SCAN": 0.27, "HSE06": 0.28, "DD-PBE0": 0.27, "HISS": 0.29, "HSE06, relaxed": 0.31}, "barrier's_range_across_methods": {"eV": 0.04, "percent_of_their_mean": 16}, "zero-point_change_eV": -0.02, "rates": {"100 °C": {"prefactor_THz": 5.1, "log10_of_the_rate_per_second": {"r²SCAN": 9.1, "HSE06": 9.0, "DD-PBE0": 9.0, "HISS": 8.8, "HSE06, relaxed": 8.5}, "range_in_decades": 0.6}, "250 °C": {"prefactor_THz": 4.7, "log10_of_the_rate_per_second": {"r²SCAN": 10.1, "HSE06": 10.0, "DD-PBE0": 10.0, "HISS": 9.9, "HSE06, relaxed": 9.6}, "range_in_decades": 0.4}, "400 °C": {"prefactor_THz": 4.5, "log10_of_the_rate_per_second": {"r²SCAN": 10.6, "HSE06": 10.6, "DD-PBE0": 10.6, "HISS": 10.5, "HSE06, relaxed": 10.3}, "range_in_decades": 0.3}}}, {"hop": "the vacancy moves", "saddles_on_the_way": 2, "film's_change": {"furthest_move": "O by 2.24 Å", "move_over_0.5_Å": "11 O, 1 In and 1 Ti", "bonds_broken": "11 In–O", "bonds_made": "7 In–O and 1 Ti–O"}, "saddle": {"its_unstable_mode_moves_most": "O", "moving_O's_metals": "In at 2.04 Å (5 O), In at 2.06 Å (5 O), In at 2.10 Å (5 O)", "atoms_within_3.5_Å_of_the_moving_O_xyz": "O 0.00 0.00 0.00; In -1.98 0.42 0.24; In 0.99 1.69 0.65; In 0.67 -1.80 -0.85; O -1.34 -1.86 -1.40; O -0.94 1.95 1.59; O 0.83 -2.39 1.23; O 2.37 1.47 -0.95; In 0.50 -0.92 2.80; O 1.80 0.68 2.29; O 2.43 -1.23 -1.75; O -2.77 -1.13 1.34; O -1.61 2.75 -1.25; O -3.04 0.21 -1.68", "imaginary_wavenumber_cm⁻¹": 67}, "end": {"metals_about_the_emptied_site": "InTi"}, "end_over_the_start_eV": {"r²SCAN": 0.21, "HSE06": 0.4, "DD-PBE0": 0.38, "HISS": 0.58, "HSE06, relaxed": 0.41}, "barrier_eV": {"r²SCAN": 0.59, "HSE06": 0.64, "DD-PBE0": 0.63, "HISS": 0.68, "HSE06, relaxed": 0.63}, "barrier's_range_across_methods": {"eV": 0.09, "percent_of_their_mean": 15}, "zero-point_change_eV": -0.06, "rates": {"100 °C": {"prefactor_THz": 320.0, "log10_of_the_rate_per_second": {"r²SCAN": 6.5, "HSE06": 5.9, "DD-PBE0": 5.9, "HISS": 5.3, "HSE06, relaxed": 6.0}, "range_in_decades": 1.3}, "250 °C": {"prefactor_THz": 270.0, "log10_of_the_rate_per_second": {"r²SCAN": 8.7, "HSE06": 8.3, "DD-PBE0": 8.3, "HISS": 7.8, "HSE06, relaxed": 8.4}, "range_in_decades": 0.9}, "400 °C": {"prefactor_THz": 250.0, "log10_of_the_rate_per_second": {"r²SCAN": 10.0, "HSE06": 9.6, "DD-PBE0": 9.7, "HISS": 9.3, "HSE06, relaxed": 9.7}, "range_in_decades": 0.7}}}, {"hop": "the vacancy moves", "saddles_on_the_way": 2, "at_the_highest": "a rearrangement on the way", "film's_change": {"furthest_move": "O by 2.79 Å", "move_over_0.5_Å": "3 O and 1 In", "bonds_broken": "9 In–O and 1 Ti–O", "bonds_made": "3 In–O and 2 Ti–O"}, "saddle": {"its_unstable_mode_moves_most": "O", "moving_O's_metals": "In at 2.19 Å (6 O), In at 2.21 Å (5 O), Ti at 2.26 Å (6 O), In at 2.38 Å (6 O)", "atoms_within_3.5_Å_of_the_moving_O_xyz": "O 0.00 0.00 0.00; In -0.20 2.08 -0.66; In -2.14 -0.51 -0.15; Ti -0.49 0.72 2.09; In 1.42 -1.32 -1.37; O -2.00 1.16 -1.35; O 2.39 -1.20 0.44; O -1.31 -2.49 0.31; O -1.04 2.31 1.31; O -2.12 -0.24 2.00; O 1.99 1.99 -0.89; O 0.54 -0.77 2.83; O 1.38 1.78 2.02; In 2.88 1.00 0.67", "imaginary_wavenumber_cm⁻¹": 88}, "end": {"metals_about_the_emptied_site": "In3Ti"}, "end_over_the_start_eV": {"r²SCAN": 0.29, "HSE06": 0.28, "DD-PBE0": 0.28, "HISS": 0.23, "HSE06, relaxed": 0.25}, "barrier_eV": {"r²SCAN": 0.6, "HSE06": 0.58, "DD-PBE0": 0.58, "HISS": 0.55, "HSE06, relaxed": 0.57}, "barrier's_range_across_methods": {"eV": 0.05, "percent_of_their_mean": 8}, "zero-point_change_eV": -0.03, "other_saddles_that_slow_it": [{"over_r²SCAN's_highest_eV": {"r²SCAN": -0.01, "HSE06": 0.03, "DD-PBE0": 0.03, "HISS": 0.12}, "imaginary_wavenumber_cm⁻¹": 91, "zero-point_change_eV": -0.01, "prefactor_THz": {"100 °C": 3.8, "250 °C": 3.9, "400 °C": 4.0}}], "rates": {"100 °C": {"prefactor_THz": 110.0, "log10_of_the_rate_per_second": {"r²SCAN": 4.6, "HSE06": 4.4, "DD-PBE0": 4.4, "HISS": 3.6, "HSE06, relaxed": 4.4}, "range_in_decades": 1.0}, "250 °C": {"prefactor_THz": 100.0, "log10_of_the_rate_per_second": {"r²SCAN": 6.9, "HSE06": 6.8, "DD-PBE0": 6.8, "HISS": 6.2, "HSE06, relaxed": 6.8}, "range_in_decades": 0.7}, "400 °C": {"prefactor_THz": 100.0, "log10_of_the_rate_per_second": {"r²SCAN": 8.2, "HSE06": 8.1, "DD-PBE0": 8.1, "HISS": 7.6, "HSE06, relaxed": 8.1}, "range_in_decades": 0.6}}, "notes": ["Its rates count the other saddle given too, while the barrier and the prefactor beside them are those of r²SCAN's highest alone. A height over it is from single points at both saddles, as the search left them, with spin tested only at a narrow gap. Relaxed HSE06 takes HSE06's."]}]}, {"charge": "0", "start": {"vacant_O_site_in_the_perfect_film": {"its_metals_(and_how_many_O_each_has)": "Ti at 1.87 Å (6 O), In at 2.33 Å (6 O), In at 2.41 Å (6 O), In at 2.50 Å (6 O)", "Bader_charge_e": -1.27, "electron's_potential_energy_over_the_mean_at_O_eV": -0.01}, "trapped_electrons": {"of_the_highest_filled_level": "In with 4 O has 25% (and gains 0.78 e), In with 5 O has 10% (and gains 0.32 e)", "closest_of_those_metals": "In–In at 2.83 Å, against 3.39 in the perfect film"}}, "search": "14 relaxations at neighbouring places, 13 NEBs and 19 saddles", "ionising": "It can give electrons to the conduction band. In r²SCAN the lowest such way found has its top 0.05 eV over the start. That is only an upper bound, and has no rate, since the band lies well over its true edge at this k-point.", "hops": "None with a converged saddle and its electrons trapped all the way was found within about 3.5 eV, which doesn't show that there is none.", "notes": ["The search went on past any minimum in which its electrons stayed on the same two metals, or in the same lone pair of a Sn, Sb or Ge, and counted that as its own site."]}], "note_on_the_runs": "A run of rough relaxations has up to four, with the time of all and the steps of the longest.", "run_times": ["rough r²SCAN relaxations of a search, in our DFT code, 26 runs (154 atoms): 111 to 1,493 s each on 4 vCPUs (AMD EPYC, Intel Xeon).", "rough r²SCAN bands, with their saddles and descents, in our DFT code, 115 runs (154 atoms): 174 to 4,942 s each on 4 vCPUs (AMD EPYC, Intel Xeon).", "r²SCAN saddle search and single point, in our DFT code, 4 runs (154 atoms): 392 to 789 s each on 8 vCPUs (AMD EPYC, Intel Xeon).", "single points in HSE06, DD-PBE0, HISS, with the search for lower states, in our DFT code, 6 runs (154 atoms): 41 to 51 s each on one H100.", "HSE06 saddle search and single point, in our DFT code, 3 runs (154 atoms): 31 to 35 s each on one H100.", "r²SCAN relaxation and single point, in our DFT code, 3 runs (154 atoms): 206 to 666 s each on 8 vCPUs (AMD EPYC, Intel Xeon).", "HSE06 relaxation and single point, in our DFT code, 3 runs (154 atoms): 23 to 37 s each on one H100.", "the whole cell's rough r²SCAN force constants, by finite differences, in our DFT code, 6 runs (154 atoms): 159 to 232 s each on one H100.", "single points in r²SCAN, HSE06, DD-PBE0, HISS, with the search for lower states, in our DFT code, 4 runs (154 atoms): 43 to 68 s each on one H100."]}